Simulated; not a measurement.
{"material": "Fm-3m Co₂MnSi(110) on F-43m GaN(110)", "family": "metals on semiconductors and insulators", "design": {"substrate": "GaN F-43m", "film": "Co2MnSi", "fit": 1}, "method": "One abrupt interface between two stoichiometric slabs in vacuum, at 0 K, with the film strained to the substrate. Indices are on the axes of each space group's standard setting. Each crystal was relaxed beforehand in r²SCAN+rVV10 in VASP. The learned potential PET-MAD ranked its faces and endings, and with D3 chose the arrangement, and but for magnetic metals and some other magnets set the film's thinning and inner displacements and each slab's far face, which DFT holds as they are. r²SCAN+rVV10 in our DFT code (PAW, 480 eV, dipole correction) relaxed up to 6 Å on each side of the interface, and the same atoms of each slab alone, for up to three pairs of endings. The values are those of the pair with the highest work of separation less the cost of its two cuts, which is the potential's less what the bare slabs gain in DFT. Band edges are those of the unstrained bulk crystals in HSE06, plus any spin–orbit shift from r²SCAN in VASP, lined up by the atoms' potentials in each slab's middle, and followed to the interface along any field there.", "check_against_measurements": {"summary": "The barriers were compared with published measurements on 249 pairs, whatever face was measured and with a pair's two barriers related by its measured gap, and were 0.45 eV off for electrons and 0.53 for holes (root mean square), with the largest misses on wide gaps. Their differences between two substrates under one metal beat predicting none, though for electrons only narrowly without the gaps of over 5 eV, but those between two metals on one substrate didn't: they were 0.44 eV off against 0.38, though 70% of those measured at 0.2 eV or more had the right sign. The works were compared with those of 62 pairs, mostly from liquid drops on ceramics or glass and then raised by 28% (the median by which the solid metals' calculated surface energies exceed their liquids' measured surface tensions), and were 0.76 J/m² too high on average, most of all on nitrides, SiC and diamond, and their differences were worse than predicting none (1.04 against 0.54 J/m²). The dipole is unchecked. Where two metals' barriers were calculated to differ by 0.65 eV or more, the measured difference was typically a third of that, so a ranking of metals is the calculation's, and may not hold in real contacts. The 25 electron barriers that were calculated at 0.6 eV or less, with 1.5 eV or more for holes, were 0.5 eV too low on average. About a fifth of the library was added after this comparison: most of its magnets, ordered alloys and semimetals, every crystal of over 24 atoms, and those with Pr, Nd or a noble gas. Eleven electron barriers with those metals, seven of them Cr's, were then 0.77 eV off, or 0.43 without Cr on BN, which was 2.2 eV too low. Three more were stopped unfinished.", "properties": {"electron barrier": {"bar": "missed, with an error in a change of substrate of 0.63 eV, against a bar of 0.40 and 1.31 for predicting no change", "least_change_taken_as_resolved": "0.65 eV"}, "hole barrier": {"bar": "missed, with an error in a change of substrate of 0.80 eV, against a bar of 0.40 and 1.71 for predicting no change", "least_change_taken_as_resolved": "0.8 eV"}}, "failed": {"a barrier's change between two metals on one substrate": "an error of 0.44 eV, against a bar of 0.40 and 0.38 for predicting no change", "work of separation": "an error in a change of 1.04 J/m², against a bar of 0.45 and 0.54 for predicting no change"}}, "known_limit": "Against measurements of liquid metals on crystals with a gap, this method's works of separation did worse than predicting no change. They are those of ideal, clean faces, and can be many times the measured ones, above all on diamond, SiC and nitrides. Our DFT code often warns that a k-mesh, which is shifted off Γ, lacks the crystal's symmetry. For 107 bulk crystals with that warning, the HSE06 gaps were within 0.1 eV of VASP's. Its effect on the slabs is untested.", "warnings": ["Nothing tests how far the two crystals would react in time, or whether this interface could be grown. Other faces, endings or oxygen contents can give very different values."], "substrate": {"formula": "GaN", "space_group": "F-43m", "lattice_lengths_A": [4.497, 4.497, 4.497], "face": "(110)", "cells_in_the_ending": 1, "outer_planes_before_relaxing": "GaN, GaN at 1.6 Å", "on_the_relaxed_bare_face": "each element's outermost atom lies at a depth of 0.0 Å for N and 0.2 Å for Ga", "hse06_gap_eV": 3.0, "r2scan_rvv10_gap_without_spin_orbit_coupling_eV": 2.14, "spin_orbit_coupling_included": true, "bare_ionisation_energy_eV": 6.66, "bare_electron_affinity_eV": 3.66}, "film": {"formula": "Co2MnSi", "space_group": "Fm-3m", "lattice_lengths_A": [5.573, 5.573, 5.573], "face": "(110)", "cells_in_the_ending": 1, "outer_planes_before_relaxing": "Co₂MnSi, Co₂MnSi at 2.0 Å", "on_the_relaxed_bare_face": "each element's outermost atom lies at a depth of 0.0 Å for Mn, 0.1 Å for Co and 0.2 Å for Si", "note": "The lattice lengths are the unstrained crystal's, and the bare levels the strained film's.", "bare_work_function_eV": 4.77}, "fit": "2 cells of Co₂MnSi(110) on 3 of GaN(110), with [001] along [1-1-2], in 42.9 Å² and 120 atoms; the film is strained by −1.2% and −1.2% in the plane and +1.3% along its normal", "values": {"electron_barrier_eV": 1.06, "hole_barrier_eV": 1.94, "work_of_separation_J_per_m2": 2.11, "shortest_distance_across_A": 1.99, "interface_dipole_eV": 0.05}, "standard_errors": {}, "definitions": {"electron_barrier_eV": "The substrate's conduction edge less the Fermi level.", "hole_barrier_eV": "The Fermi level less the substrate's valence edge.", "work_of_separation_J_per_m2": "The energy to part the interface into two relaxed slabs, with the film still strained.", "shortest_distance_across_A": "The shortest distance between an atom of the substrate and one of the film.", "interface_dipole_eV": "How far joining raises the film's levels against the substrate's, from where a common vacuum level puts them."}, "search": ["the learned potential PET-MAD, with D3's dispersion, relaxed 32 placings, and has a work of separation of 1.84 J/m² for this one", "GaN ends, before relaxing and in one cell of its face, in GaN, GaN at 1.6 Å", "Co₂MnSi ends, before relaxing and in one cell of its face, in Co₂MnSi, Co₂MnSi at 2.0 Å", "the potential has no spin, and was given Ni in place of Co", "in the search, ferromagnetic Co₂MnSi kept its bulk's structure throughout"], "other_endings": [], "bonding": "shortest distance across 1.99 Å (Co–N, the film's atom first); contacts within 1.17 times their covalent radii and 0.7 Å of both atoms' shortest: Co–N 2.3 per nm² at 1.99 Å, Mn–N 2.3 per nm² at 2.00 Å, Si–N 2.3 per nm² at 2.04 Å, Co–Ga 9.3 per nm² at 2.33–2.74 Å, Mn–Ga 4.7 per nm² at 2.48–2.60 Å, Si–Ga 4.7 per nm² at 2.52–2.66 Å", "structure": {"cell_A": [[3.18, 4.497, 0.0], [-6.359, 4.497, 0.0], [0.0, 0.0, 43.2]], "symbols": "Ga N Ga N Ga N Ga N Ga N Ga N Ga N Ga N Ga N Ga N Ga N Ga N Ga N Ga N Ga N Ga N Ga N Ga N Ga N Ga N Ga N Ga N Ga N Ga N Ga N Ga N Ga N Ga N Ga N Ga N Ga N Ga N Ga N Ga N Ga N Ga N Co Co Mn Si Co Co Mn Si Co Co Mn Si Co Co Mn Si Co Co Mn Si Co Co Mn Si Co Co Mn Si Co Co Mn Si Co Co Mn Si Co Co Mn Si Co Co Mn Si Co Co Mn Si", "substrate_atoms": 72, "positions_from_the_learned_potential_A": [[-1.59, 6.96, 7.11], [-3.18, 3.36, 6.88], [-3.18, 4.51, 8.44], [-1.59, 5.61, 8.48], [-1.59, 6.75, 10.09], [-3.18, 7.88, 10.07], [-3.18, 4.5, 11.66], [-1.59, 5.62, 11.66], [-1.59, 6.74, 13.25], [-3.18, 7.87, 13.25], [-0.0, 4.5, 14.84], [-1.59, 5.62, 14.84], [-1.59, 6.74, 16.43], [-3.18, 3.37, 16.43], [-3.18, 4.5, 18.02], [-1.59, 5.62, 18.02], [-1.59, 6.75, 19.59], [-3.18, 7.87, 19.61], [-3.18, 4.51, 21.15], [-1.59, 5.62, 21.19], [-1.59, 6.75, 22.78], [-3.18, 7.86, 22.75], [-3.15, 4.46, 24.25], [-1.59, 5.61, 24.32], [1.59, 2.47, 7.11], [-3.18, 7.86, 6.88], [0.0, 0.02, 8.44], [-4.77, 5.61, 8.48], [1.59, 2.26, 10.09], [0.0, 3.38, 10.07], [0.0, 0.0, 11.66], [-4.77, 5.62, 11.66], [1.59, 2.25, 13.25], [0.0, 3.37, 13.25], [-3.18, 4.5, 14.84], [-4.77, 5.62, 14.84], [1.59, 2.25, 16.43], [-3.18, 7.87, 16.43], [0.0, 0.0, 18.02], [-4.77, 5.62, 18.02], [-4.77, 6.74, 19.61], [-0.0, 3.36, 19.59], [-0.0, 0.01, 21.17], [-4.77, 5.62, 21.22], [-4.76, 6.74, 22.84], [-0.0, 3.33, 22.71], [3.15, 4.49, 24.29], [-4.75, 5.64, 24.46], [-1.59, 2.47, 7.11], [0.0, 3.36, 6.88], [0.0, 4.51, 8.44], [1.59, 5.61, 8.48], [-1.59, 2.26, 10.09], [-3.18, 3.38, 10.07], [-0.0, 4.5, 11.66], [-1.59, 1.12, 11.66], [-1.59, 2.25, 13.25], [-3.18, 3.37, 13.25], [3.18, 4.5, 14.84], [1.59, 5.62, 14.84], [-1.59, 2.25, 16.43], [-0.0, 3.37, 16.43], [-0.0, 4.5, 18.02], [-1.59, 1.12, 18.02], [-1.59, 2.25, 19.6], [-3.18, 3.37, 19.6], [-0.0, 4.5, 21.15], [1.58, 5.62, 21.2], [-1.6, 2.25, 22.79], [-3.19, 3.35, 22.72], [-0.03, 4.47, 24.23], [1.56, 5.6, 24.36], [-1.07, 2.31, 36.32], [0.52, 4.56, 36.32], [-0.28, 6.81, 36.32], [-1.87, 4.56, 36.32], [-1.07, 5.69, 34.32], [-2.66, 3.44, 34.32], [-0.28, 3.44, 34.32], [1.31, 5.69, 34.32], [-1.07, 2.31, 32.32], [0.52, 4.56, 32.32], [-0.28, 6.81, 32.32], [-1.87, 4.56, 32.32], [-1.07, 5.69, 30.33], [-2.66, 3.44, 30.33], [-0.28, 3.44, 30.33], [1.31, 5.69, 30.33], [-1.07, 2.31, 28.33], [0.52, 4.56, 28.33], [-0.28, 6.81, 28.33], [-1.87, 4.56, 28.33], [-1.07, 5.69, 26.34], [-2.66, 3.44, 26.34], [-0.28, 3.44, 26.34], [1.31, 5.69, 26.34], [-4.25, 4.56, 36.32], [-2.66, 6.81, 36.32], [2.9, 4.56, 36.32], [1.31, 2.31, 36.32], [2.11, 3.44, 34.32], [0.52, 1.19, 34.32], [-3.46, 5.69, 34.32], [-1.87, 7.93, 34.32], [-4.25, 4.56, 32.32], [-2.66, 6.81, 32.32], [2.9, 4.56, 32.32], [1.31, 2.31, 32.32], [2.11, 3.44, 30.33], [0.52, 1.19, 30.33], [-3.46, 5.69, 30.33], [-1.87, 7.93, 30.33], [-4.25, 4.56, 28.33], [-2.66, 6.81, 28.33], [2.9, 4.56, 28.33], [1.31, 2.31, 28.33], [2.11, 3.44, 26.34], [0.52, 1.19, 26.34], [-3.46, 5.69, 26.34], [-1.87, 7.93, 26.34]], "relaxed_positions_A": [[-1.59, 6.96, 7.11], [-3.18, 3.36, 6.88], [-3.18, 4.51, 8.44], [-1.59, 5.61, 8.48], [-1.59, 6.75, 10.09], [-3.18, 7.88, 10.07], [-3.18, 4.5, 11.66], [-1.59, 5.62, 11.66], [-1.59, 6.74, 13.25], [-3.18, 7.87, 13.25], [0.0, 4.5, 14.84], [-1.59, 5.62, 14.84], [-1.59, 6.74, 16.43], [-3.18, 3.37, 16.43], [-3.18, 4.5, 18.02], [-1.59, 5.62, 18.02], [-1.59, 6.75, 19.6], [-3.18, 7.87, 19.6], [-3.18, 4.5, 21.18], [-1.59, 5.62, 21.19], [-1.58, 6.72, 22.8], [-3.19, 7.84, 22.77], [-3.15, 4.38, 24.36], [-1.56, 5.52, 24.29], [1.59, 2.47, 7.11], [-3.18, 7.86, 6.88], [0.0, 0.02, 8.44], [-4.77, 5.61, 8.48], [1.59, 2.26, 10.09], [0.0, 3.38, 10.07], [0.0, 0.0, 11.66], [-4.77, 5.62, 11.66], [1.59, 2.25, 13.25], [0.0, 3.37, 13.25], [-3.18, 4.5, 14.84], [-4.77, 5.62, 14.84], [1.59, 2.25, 16.43], [-3.18, 7.87, 16.43], [0.0, 0.0, 18.02], [-4.77, 5.62, 18.02], [-4.77, 6.74, 19.61], [0.0, 3.37, 19.6], [0.0, -0.0, 21.19], [-4.77, 5.61, 21.19], [-4.77, 6.71, 22.8], [0.04, 3.36, 22.72], [3.11, 4.45, 24.33], [-4.8, 5.58, 24.35], [-1.59, 2.47, 7.11], [0.0, 3.36, 6.88], [0.0, 4.51, 8.44], [1.59, 5.61, 8.48], [-1.59, 2.26, 10.09], [-3.18, 3.38, 10.07], [0.0, 4.5, 11.66], [-1.59, 1.12, 11.66], [-1.59, 2.25, 13.25], [-3.18, 3.37, 13.25], [3.18, 4.5, 14.84], [1.59, 5.62, 14.84], [-1.59, 2.25, 16.43], [0.0, 3.37, 16.43], [0.0, 4.5, 18.02], [-1.59, 1.12, 18.02], [-1.58, 2.25, 19.61], [-3.18, 3.37, 19.6], [0.01, 4.52, 21.17], [1.6, 5.63, 21.21], [-1.58, 2.3, 22.79], [-3.19, 3.35, 22.74], [0.09, 4.44, 24.29], [1.59, 5.77, 24.44], [-1.71, 2.58, 36.32], [-0.12, 4.83, 36.32], [-0.92, 7.08, 36.32], [-2.51, 4.83, 36.32], [-1.71, 5.95, 34.33], [-3.3, 3.7, 34.33], [-0.92, 3.7, 34.33], [0.67, 5.95, 34.33], [-1.71, 2.58, 32.33], [-0.12, 4.83, 32.33], [-0.92, 7.08, 32.33], [-2.51, 4.83, 32.33], [-1.72, 5.95, 30.37], [-3.31, 3.69, 30.34], [-0.91, 3.7, 30.35], [0.68, 5.95, 30.35], [-1.71, 2.58, 28.38], [-0.11, 4.83, 28.36], [-0.94, 7.03, 28.4], [-2.5, 4.84, 28.35], [-1.64, 6.0, 26.22], [-3.34, 3.66, 26.57], [-0.94, 3.73, 26.43], [0.75, 6.08, 26.28], [-4.89, 4.83, 36.32], [-3.3, 7.08, 36.32], [2.26, 4.83, 36.32], [0.67, 2.58, 36.32], [1.47, 3.7, 34.33], [-0.12, 1.46, 34.33], [-4.1, 5.95, 34.33], [-2.51, 8.2, 34.33], [-4.89, 4.83, 32.33], [-3.3, 7.08, 32.33], [2.26, 4.83, 32.33], [0.67, 2.58, 32.33], [1.48, 3.71, 30.33], [-0.11, 1.46, 30.34], [-4.1, 5.95, 30.37], [-2.5, 8.2, 30.35], [-4.86, 4.86, 28.38], [-3.32, 7.03, 28.38], [2.28, 4.85, 28.34], [0.68, 2.58, 28.33], [1.48, 3.74, 26.42], [-0.11, 1.47, 26.3], [-4.11, 5.99, 26.18], [-2.49, 8.15, 26.6]], "largest_force_eV_per_A": 0.055}, "run_times": ["structure search with the learned potential PET-MAD and D3 (120 atoms): 162 s on 16 vCPUs (AMD EPYC).", "r²SCAN+rVV10 potentials and edges of a bulk crystal in our DFT code (2 atoms): 6 s on 16 vCPUs (AMD EPYC).", "HSE06 band edges of a bulk crystal in our DFT code (2 atoms): 4 s on 16 vCPUs (AMD EPYC).", "r²SCAN+rVV10 relaxation of a slab in our DFT code, 4 runs (48 to 120 atoms): 65 to 2,367 s each on 16 vCPUs (AMD EPYC, Intel Xeon).", "r²SCAN+rVV10 single point of a slab in our DFT code (120 atoms): 263 s on 60 vCPUs (AMD EPYC).", "r²SCAN+rVV10 single point of a slab in our DFT code, 2 runs (48 to 72 atoms): 47 to 111 s each on 16 vCPUs (AMD EPYC)."]}